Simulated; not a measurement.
{"subject": "Segregation of Al to the Σ5 (310)[001] symmetric tilt boundary of Cu (fcc)", "series": ["Guests at the Σ5 (310)[001] symmetric tilt boundary of Cu (fcc), in which the guest changes", "Al at the grain boundaries of Cu (fcc), in which the boundary changes", "Al at the Σ5 (310)[001] symmetric tilt boundary of fcc metals, in which the host changes"], "method": "Plane-wave PAW r²SCAN, at a cutoff of 450 eV, with no spin–orbit coupling, zero-point energy or entropy. The periodic cell has 160 sites and one guest for every 0.81 nm² of the boundary, 9.1 Å from its images. Its size is fixed, and its second boundary, whose atoms are held, is 11.6 Å away. The learned potential PET-MAD proposed forms at the boundary from 22 starts. r²SCAN relaxed 6 of those forms, mostly the likeliest to be lowest. The perfect crystal, in a cell of 108 sites, was searched likewise. The starts had the guest both on sites and in holes, and an atom that it replaces goes to the perfect crystal. A guest beside a vacancy wasn't tried, and a large one may lie lower there. Relaxations ran to 0.015 eV/Å, looser than the program's default, on 4 k-points with a Gaussian smearing of 0.25 eV. Each energy is a single point on 32 k-points, at a smearing of 0.15 eV, with a search for lower electronic states, extrapolated to no smearing. In those the program solves a few k-points and interpolates to the rest, which isn't its default, and the search's trials take a coarser mesh. The other cells' meshes are about as dense. The other methods are such single points on r²SCAN's lowest structures, scaled to their own volume of Cu: PBEsol (360 eV, lengths × 0.9964) and RPBE (360 eV, lengths × 1.0269). Neighbours are an element's atoms up to 1.25 times as far as its nearest. A segregation energy is a form's energy less that of the guest's lowest form in the perfect crystal, so a negative one means that the boundary binds it. Whether the guest would dissolve or precipitate isn't tested.", "known_errors": "In our tests on 14 cases in metals, twice the area moved the lowest segregation energy by 0.04 eV on average (6% of the mean size, and at most 0.20 eV), and the change in the work of separation by 0.05 eV on average (5% of the mean size, and at most 0.39 eV). Harder searches on other potentials found a form over 0.05 eV lower, in the bulk or at the boundary, in none of 40 random cases, and on the faces in 1 of 40.", "lab_check": "This sort missed its lab check, of segregation energies in metals. Differences between guests' enthalpies in one metal were off by 0.43 eV, or 139% of their measured size. The median of three of our higher-energy boundaries stood for a polycrystal. Ours is the lowest site's energy at 0 K, while a measurement is made hot, and averages over many sites.", "clean_boundary": {"method": "r²SCAN", "crystal": "fcc", "sigma": 5, "disorientation_deg": 36.87, "energy_J_m2": 0.972, "excess_volume_A": 0.33, "work_of_separation_J_m2": 2.82, "roomiest_hole_radius_A": 2.03, "roomiest_hole_radius_in_the_bulk_A": 1.79, "repeat_in_coincidence_cells": 1, "found_by": "A search of 1,189 trials on interatomic potentials, ranked by the learned PET-MAD, varied the grains' slide, the boundary's number of atoms and its repeat, at the crystal's composition. r²SCAN relaxed the lowest candidates, and this is the lowest of those that ended soundly, or the simplest that ties with it."}, "in_the_perfect_crystal": [{"form": "in place of Cu", "r²SCAN": {"site_without_the_guest": {"neighbours": "12 Cu at a mean 2.53 Å", "Voronoi_volume_A3": 11.4}, "guest_to_neighbours_A": {"Cu": [2.54, 2.54, 2.54, 2.54, 2.54, 2.54, 2.54, 2.54, 2.54, 2.54, 2.55, 2.55]}, "guest_Voronoi_volume_A3": 11.7, "largest_move_of_the_host_A": 0.02, "guest_Bader_charge_e": 1.75}}], "at_the_boundary": [{"form": "in place of Cu, on the plane (the roomiest site)", "such_places_per_nm2": 4.95, "r²SCAN": {"site_without_the_guest": {"neighbours": "14 Cu at a mean 2.75 Å", "Voronoi_volume_A3": 14.1}, "guest_to_neighbours_A": {"Cu": [2.59, 2.59, 2.66, 2.66, 2.66, 2.66, 2.82, 2.82, 2.84, 2.84, 2.84, 2.84, 2.9, 2.9]}, "guest_Voronoi_volume_A3": 14.3, "largest_move_of_the_host_A": 0.03, "guest_Bader_charge_e": 1.41, "segregation_energy_eV": -0.19}}, {"form": "in place of Cu, 1.6 Å from the plane", "such_places_per_nm2": 9.89, "r²SCAN": {"site_without_the_guest": {"neighbours": "11 Cu at a mean 2.54 Å", "Voronoi_volume_A3": 12.2}, "guest_to_neighbours_A": {"Cu": [2.44, 2.44, 2.53, 2.54, 2.56, 2.56, 2.59, 2.6, 2.6, 2.6, 2.8, 3.04]}, "guest_Voronoi_volume_A3": 12.6, "largest_move_of_the_host_A": 0.07, "guest_Bader_charge_e": 1.72, "segregation_energy_eV": -0.03}}, {"form": "in place of Cu, 2.7 Å from the plane", "such_places_per_nm2": 9.89, "r²SCAN": {"site_without_the_guest": {"neighbours": "12 Cu at a mean 2.55 Å", "Voronoi_volume_A3": 11.6}, "guest_to_neighbours_A": {"Cu": [2.46, 2.46, 2.52, 2.52, 2.53, 2.55, 2.55, 2.57, 2.58, 2.58, 2.58, 2.87]}, "guest_Voronoi_volume_A3": 11.9, "largest_move_of_the_host_A": 0.04, "guest_Bader_charge_e": 1.74, "segregation_energy_eV": -0.02}}, {"form": "in place of Cu, 2.1 Å from the plane", "such_places_per_nm2": 9.89, "r²SCAN": {"site_without_the_guest": {"neighbours": "12 Cu at a mean 2.56 Å", "Voronoi_volume_A3": 11.8}, "guest_to_neighbours_A": {"Cu": [2.43, 2.45, 2.54, 2.54, 2.55, 2.55, 2.58, 2.58, 2.59, 2.59, 2.82, 2.82]}, "guest_Voronoi_volume_A3": 12.2, "largest_move_of_the_host_A": 0.05, "guest_Bader_charge_e": 1.71, "segregation_energy_eV": -0.01}}, {"form": "in place of Cu, 1.1 Å from the plane", "such_places_per_nm2": 9.89, "r²SCAN": {"site_without_the_guest": {"neighbours": "10 Cu at a mean 2.49 Å", "Voronoi_volume_A3": 11.9}, "guest_to_neighbours_A": {"Cu": [2.31, 2.46, 2.46, 2.47, 2.48, 2.53, 2.55, 2.56, 2.66, 2.66]}, "guest_Voronoi_volume_A3": 12.3, "largest_move_of_the_host_A": 0.04, "guest_Bader_charge_e": 1.68, "segregation_energy_eV": 0.01}}, {"form": "in place of Cu, on the plane (the tightest site)", "such_places_per_nm2": 4.95, "r²SCAN": {"site_without_the_guest": {"neighbours": "10 Cu at a mean 2.47 Å", "Voronoi_volume_A3": 11.4}, "guest_to_neighbours_A": {"Cu": [2.43, 2.43, 2.46, 2.46, 2.46, 2.46, 2.56, 2.56, 2.57, 2.57]}, "guest_Voronoi_volume_A3": 11.8, "largest_move_of_the_host_A": 0.05, "guest_Bader_charge_e": 1.62, "segregation_energy_eV": 0.03}}], "lowest_form": {"segregation_energy_eV": {"r²SCAN": -0.19, "PBEsol": -0.25, "RPBE": -0.1}, "agreement": "The methods agree on the sign. In r²SCAN, PBEsol and RPBE the boundary binds the guest. They span 0.15 eV, or 60% of the largest."}, "cohesion": {"method": "The cell is parted at the weakest cut that was found for the clean boundary (others may be as weak) by 13 Å of vacuum, with a dipole correction, and relaxed. The change in the work of separation is the guest's energy on the faces less that in its lowest form at the boundary (Rice and Wang's measure), so a positive one strengthens it and a negative one embrittles it. This is ideal brittle parting, with no plasticity, and it matters only as far as the guest gathers there. r²SCAN relaxed 7 of the potential's forms on the faces.", "lab_check": "This sort passed its lab check, of the sign of a guest's effect on cohesion in metals. Most of those measurements are loose, and the size of the change is unchecked.", "with_the_guest_in_its_lowest_form_on_or_just_under_either_face": {"form": "in place of Cu, 0.9 Å beneath the outermost plane of a face, though open to the vacuum", "r²SCAN": {"site_without_the_guest": {"neighbours": "9 Cu at a mean 2.52 Å"}, "guest_to_neighbours_A": {"Cu": [2.52, 2.52, 2.52, 2.53, 2.53, 2.59, 2.6, 2.6, 2.64]}, "largest_move_of_the_host_A": 0.09, "guest_Bader_charge_e": 1.43, "change_in_work_function_eV": -0.01, "segregation_energy_eV": -0.06}, "change_in_work_of_separation_eV_per_guest": {"r²SCAN": 0.13, "PBEsol": 0.15, "RPBE": 0.14}, "at_this_coverage": {"r²SCAN": {"J_m2": 0.03, "percent_of_the_clean_work": 0.9}}, "agreement": "The methods agree on the sign. In r²SCAN, PBEsol and RPBE it raises the work of separation of the boundary. They span 0.02 eV, or 13% of the largest."}, "with_the_guest_left_where_that_cut_finds_it": {"form": "in place of Cu, 0.4 Å beneath the outermost plane of a face, though open to the vacuum", "r²SCAN": {"site_without_the_guest": {"neighbours": "8 Cu at a mean 2.49 Å"}, "guest_to_neighbours_A": {"Cu": [2.5, 2.5, 2.52, 2.52, 2.55, 2.56, 2.56, 2.59]}, "largest_move_of_the_host_A": 0.05, "guest_Bader_charge_e": 1.33, "change_in_work_function_eV": -0.01, "segregation_energy_eV": -0.04}, "change_in_work_of_separation_eV_per_guest": {"r²SCAN": 0.16, "PBEsol": 0.18, "RPBE": 0.21}, "at_this_coverage": {"r²SCAN": {"J_m2": 0.03, "percent_of_the_clean_work": 1.1}}, "agreement": "The methods agree on the sign. In r²SCAN, PBEsol and RPBE it raises the work of this parting, which isn't the easiest. They span 0.05 eV, or 24% of the largest."}}, "structure": {"about": "The lowest form at the boundary, relaxed in r²SCAN, in Å, from the guest outwards. The boundary is normal to z.", "cell": [[7.151, 5.654, 0.0], [-7.151, 5.654, 0.0], [0.0, 0.0, 23.268]], "atoms": "Al 0.00 0.00 0.00; Cu 1.81 -1.86 0.00; Cu -1.81 -1.85 0.00; Cu 1.79 1.59 -1.15; Cu -1.80 1.59 1.15; Cu -1.80 1.59 -1.15; Cu 1.80 1.59 1.15; Cu 0.00 -2.36 1.55; Cu 0.00 -2.36 -1.56; Cu 1.79 -0.65 2.10; Cu 1.79 -0.65 -2.10; Cu -1.79 -0.65 2.11; Cu -1.79 -0.65 -2.11; Cu 0.00 1.02 -2.71; Cu 0.00 1.02 2.71; Cu 3.57 0.01 0.00; Cu -3.58 0.01 0.00; Cu 0.00 3.32 -1.56; Cu 0.00 3.32 1.56; Cu 0.00 -1.23 3.83; Cu 0.00 -1.23 -3.83; Cu -1.80 3.82 0.00; Cu 1.80 3.83 0.00; Cu 3.57 -2.35 -1.58; Cu -3.58 -2.35 1.58; Cu 3.58 -2.35 1.58; Cu -3.58 -2.35 -1.58; Cu 3.57 1.01 -2.72; Cu -3.58 1.01 2.72; Cu 3.58 1.01 2.72; Cu 1.79 -4.08 -1.15; Cu -1.80 -4.08 -1.15; Cu -1.80 -4.08 1.15; Cu 1.79 -4.08 1.15; Cu -3.58 1.01 -2.72; Cu 1.78 2.75 -3.30; Cu -1.79 2.75 3.30; Cu 1.78 2.75 3.30; Cu -1.79 2.75 -3.30; Cu 1.78 -2.90 -3.29; Cu 1.78 -2.90 3.29; Cu -1.79 -2.90 -3.29; Cu -1.79 -2.90 3.29; Cu 1.78 0.47 -4.40; Cu 1.78 0.46 4.40; Cu -1.79 0.47 4.40; Cu -1.79 0.47 -4.40; Cu 0.00 -4.64 -2.71; Cu 0.00 -4.64 2.71; Cu 3.57 -1.23 -3.84; Cu 3.57 -1.23 3.84; Cu -3.58 -1.23 3.84; Cu -3.58 -1.23 -3.84; Cu 0.00 2.16 -4.98; Cu 0.00 2.16 4.98; Cu 5.36 -0.65 -2.11; Cu 5.36 -0.65 2.11; Cu -5.36 -0.65 2.11; Cu -5.36 -0.65 -2.11; Cu 0.00 4.43 -3.83; Cu 0.00 4.43 3.83; Cu 0.00 -3.49 4.98; Cu 0.00 -3.49 -4.98; Cu 1.78 -1.79 -5.54; Cu 1.78 -1.79 5.54; Cu -1.79 -1.79 -5.54; Cu -1.79 -1.79 5.55; Cu -0.01 -0.10 -6.10; Cu 0.00 -0.10 6.10; Cu 3.57 2.16 -4.98; Cu 3.57 2.17 4.98; Cu -3.58 2.16 4.98; Cu -3.58 2.16 -4.98; Cu 5.36 0.46 -4.40; Cu 5.36 0.46 4.40; Cu -5.37 0.46 4.40; Cu -5.37 0.47 -4.40; Cu 1.78 3.86 -5.54; Cu -1.79 3.86 -5.55; Cu 1.78 3.86 5.55; Cu -1.79 3.86 5.55; Cu 3.57 -0.10 -6.10; Cu 3.57 -0.10 6.10; Cu -3.58 -0.10 6.10; Cu -3.58 -0.10 -6.10; Cu 1.78 1.60 -6.66; Cu 1.78 1.60 6.66; Cu -1.79 1.60 -6.66; Cu -1.79 1.60 6.66; Cu 7.15 0.00 0.00; Cu -0.01 -2.36 -7.24; Cu -0.01 -2.36 7.25; Cu -0.01 3.30 -7.25; Cu 0.00 3.30 7.25; Cu 1.78 -4.06 -6.66; Cu 1.78 -4.06 6.66; Cu -1.79 -4.06 -6.66; Cu -1.79 -4.06 6.66; Cu 1.78 -0.67 -7.81; Cu 1.78 -0.67 7.81; Cu -1.79 -0.67 -7.81; Cu -1.79 -0.67 7.81; Cu -0.01 5.55 -6.10; Cu 0.00 5.55 6.10; Cu -0.01 1.01 -8.34; Cu -0.01 1.01 8.34; Cu 3.57 -2.36 -7.25; Cu 3.57 -2.36 7.25; Cu -3.58 -2.36 -7.25; Cu -3.58 -2.36 7.25; Cu 3.57 1.01 -8.34; Cu 3.57 1.01 8.34; Cu -3.58 1.01 -8.34; Cu -3.58 1.01 8.34; Cu 5.36 -0.67 -7.81; Cu 5.36 -0.67 7.81; Cu -5.37 -0.67 -7.81; Cu -5.37 -0.67 7.81; Cu 1.78 2.75 -8.93; Cu 1.78 2.75 8.93; Cu -1.79 2.75 -8.93; Cu -1.79 2.75 8.93; Cu -0.01 -4.64 -8.34; Cu -0.01 -4.64 8.34; Cu 1.78 -2.90 -8.93; Cu 1.78 -2.90 8.93; Cu -1.79 -2.90 -8.93; Cu -1.79 -2.90 8.93; Cu -0.01 -1.24 -9.53; Cu -0.01 -1.24 9.54; Cu 1.78 0.46 -10.07; Cu 1.78 0.46 10.07; Cu -1.79 0.46 -10.07; Cu -1.79 0.46 10.07; Cu 3.57 -1.24 -9.53; Cu 3.57 -1.24 9.54; Cu -3.58 -1.24 -9.54; Cu -3.58 -1.24 9.54; Cu -0.01 4.41 -9.54; Cu -0.01 4.41 9.54; Cu -0.01 2.18 -10.49; Cu -0.01 2.18 10.49; Cu -0.01 -3.47 -10.49; Cu -0.01 -3.47 10.49; Cu 3.57 2.18 -10.49; Cu 3.57 2.18 10.49; Cu -3.58 2.18 -10.49; Cu -3.58 2.18 10.49; Cu 5.36 0.46 -10.07; Cu 5.36 0.46 10.07; Cu -5.37 0.46 -10.07; Cu -5.37 0.46 10.07; Cu -0.01 -0.05 -11.63; Cu 1.78 -1.89 -11.63; Cu -1.79 -1.89 -11.63; Cu 3.57 -0.05 -11.63; Cu -3.58 -0.05 -11.63; Cu 1.78 3.77 -11.63; Cu -1.79 3.77 -11.63; Cu -0.01 5.60 -11.63"}, "run_times": ["relaxations with the learned potential PET-MAD, which propose the guest's sites, 3 runs (108 to 160 atoms): 103 to 235 s each on 16 vCPUs (AMD EPYC, Intel Xeon).", "r²SCAN relaxation, 12 runs (108 to 160 atoms): 95 to 301 s each on 8 vCPUs (AMD EPYC).", "r²SCAN single point, with a search for lower electronic states, in the DFT code (108 atoms): 354 s on 16 vCPUs (AMD EPYC).", "r²SCAN single point, with a search for lower electronic states, in the DFT code, 8 runs (108 to 160 atoms): 31 to 87 s each on one H200.", "PBEsol stresses of the perfect crystal, for its lattice, in the DFT code (1 atoms): 4 s on 16 vCPUs (AMD EPYC).", "PBEsol single point, with a search for lower electronic states, in the DFT code, 2 runs (108 atoms): 319 to 424 s each on 8 vCPUs (AMD EPYC).", "RPBE stresses of the perfect crystal, for its lattice, in the DFT code (1 atoms): 5 s on 16 vCPUs (AMD EPYC).", "RPBE single point, with a search for lower electronic states, in the DFT code, 2 runs (108 atoms): 466 to 614 s each on 8 vCPUs (AMD EPYC).", "r²SCAN single point, with a search for lower electronic states, in the DFT code, 3 runs (160 atoms): 56 to 58 s each on one H100.", "PBEsol single point, with a search for lower electronic states, in the DFT code, 2 runs (160 atoms): 26 to 30 s each on one H100.", "RPBE single point, with a search for lower electronic states, in the DFT code, 4 runs (160 atoms): 26 to 34 s each on one H200.", "r²SCAN relaxation, 5 runs (160 atoms): 147 to 271 s each on 16 vCPUs (AMD EPYC, Intel Xeon).", "r²SCAN relaxation, 4 runs (160 to 161 atoms): 11 to 13 s each on one H200.", "PBEsol single point, with a search for lower electronic states, in the DFT code, 2 runs (160 atoms): 30 to 32 s each on one H200.", "PBEsol single point, with a search for lower electronic states, in the DFT code (160 atoms): 970 s on 16 vCPUs (AMD EPYC).", "RPBE single point, with a search for lower electronic states, in the DFT code (160 atoms): 917 s on 16 vCPUs (AMD EPYC)."]}